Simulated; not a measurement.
{"reaction": "Rh(EtCp)(CO)2 + CH3 → Rh(cyclo[C(CHCH3)CHCHCHCH])(CO)2 + CH4", "what": "Abstraction in the gas: CH3 takes H from C.", "abbreviations": {"EtCp": "ethylcyclopentadienyl, C7H9"}, "about": "One reaction of two uncharged molecules in the gas. The first is a precursor for atomic layer or chemical vapour deposition, a fragment of one or the product of its earlier exchanges, and the other a co-reactant, etchant, by-product or radical that it may meet. Such reactions run where doses overlap, and are only analogues of those on a surface. The reaction was listed by rule, so the same pair may react faster in another way, and its molecules may never have been made. Each is taken as a monomer, though some, such as BH3 and many of Al's, dimerise. Formulas show which atoms are joined, and no multiple bonds.", "method": {"program": "PySCF 2.15.1, in Gaussian basis sets with density fitting. Elements beyond Kr have scalar-relativistic core potentials, and lighter ones no relativity.", "search": "The learned potential OrbMol-v2 searched each molecule's shapes, conformers and spins. It sought the path from random guesses with the bonds half made, and by drawing the free molecules together, and followed each saddle down on both sides. Isomers of one complex are taken to interconvert freely.", "structures": "The lowest few forms of each molecule and the lowest path's saddles were relaxed in ωB97X-D3(BJ), in def2-TZVP with def2-SVP on C and H. So were that path's intermediates, and the reactants' complex and the deepest one where the potential binds them by over 34 kJ/mol, in one whole spin. That functional also gave the harmonic vibrations (by finite differences), the dipoles, the Mayer bond orders and the Hirshfeld charges, whose free atoms are spherical, spin-restricted Hartree–Fock ones.", "energies": "Single points on those structures in def2-TZVPD, with no counterpoise correction. ωB97M-V is the main method, and each molecule has the spin that is lowest in it. Open shells are unrestricted, and so is a singlet saddle, pair's complex or molecule with a partly filled d shell, where ωB97X-D3(BJ) finds that lower. Those states were tested for stability only in that functional, from which the others start. The d⁰ molecules of Cr, Ru and Os were tested too, unless a doubt says otherwise, but are taken as open shells only where all four functionals prefer that by 8 kJ/mol or more, since exact exchange favours it. Other singlet molecules are restricted and untested. r²SCAN has no exact exchange, and usually puts barriers too low. Spin–orbit coupling is left out, but for the levels of free O, OH and halogen atoms, which are from separate first-order PBE0 runs in our DFT code.", "thermal_terms": "Ideal gases at 1 bar, of rigid rotors with unscaled harmonic vibrations, each in one conformer. The entropy of modes under about 100 cm⁻¹ is damped by Grimme's formula. All the methods share these terms.", "rates": "Transition-state theory from the free reactants over each saddle, with Eckart's tunnelling. That is in series with their meeting, as hard spheres 5 Å across, and with the products' parting, by detailed balance with such a meeting (or for a single product, with its falling apart at kT/h). They're forward rates, in the limit of high pressure, with any complex in a steady state. An error of 10 kJ/mol changes one eightfold at 300 °C. The shared entropies' error can be tenfold too, and isn't in the spread."}, "known_errors": ["Against measurements on small molecules, ωB97M-V missed three of our five marks. Its reaction enthalpies are off by 7 kJ/mol on average (8%) in 27 cases with no transition metal, which passed, and by 20 (24%) in 14 with one, which missed. Its 16 rates of abstraction are off threefold on average, which passed. Its 12 other rates are off twentyfold, and their changes between like cases by 106%, which missed. The worst are its only two of transition metals: Ti(NMe2)4 with NH3 is ten million times too slow, for no known reason, and Fe(CO)4 with H2, which changes spin, 20,000 times too fast. Its 20 activation energies are off by 7 kJ/mol (42%), which missed. In that order CCSD(T), which lacks that Ti case, is off by 6%, 16%, elevenfold, eightfold and 21%. Four more cases have no calculated rate. Nearly all the rates are of silanes and germanes, and none is of Mo, W, Ru, Rh or Ir, nor of an exchange between centres, a silylation, an addition to an oxo or a transfer of O.", "In 47 random cases with a rate, most of them small, a separate search from other random starts gave one over ten times higher in 1 (2%), by 300,000 times, and over ten times lower in 2.", "DFT refines only the potential's lowest saddle for a stage, unless that fails. "], "molecules": {"Rh(EtCp)(CO)2": {"spin": "singlet", "reacting_bonds": ["C–H 1.10 Å, order 0.94"], "charges_e": ["Rh +0.21", "C -0.07"], "dipole_D": 2.66, "symmetry_number": 1}, "CH3": {"spin": "doublet", "dipole_D": 0.0, "symmetry_number": 6}, "Rh(cyclo[C(CHCH3)CHCHCHCH])(CO)2": {"spin": "doublet", "charges_e": ["Rh +0.21"], "dipole_D": 2.26, "symmetry_number": 1}, "CH4": {"spin": "singlet", "reacting_bonds": ["C–H 1.10 Å, order 1.00"], "dipole_D": 0.0, "symmetry_number": 12}}, "reaction_enthalpy_at_298_K_kJ_mol": {"ωB97M-V": -69.3, "PW6B95-D3(BJ)": -82.5, "PBE0-D3(BJ)": -76.1, "r²SCAN-D4": -78.2, "range": "13.2 kJ/mol, 17% of their mean size", "signs": "agree"}, "of_which_zero_point_kJ_mol": 1.9, "reaction_entropy_at_298_K_J_mol_K": 0.9, "ωB97M-V_reaction_free_energy_at_1_bar_kJ_mol": {"100 °C": -69.5, "200 °C": -69.2, "300 °C": -68.8, "400 °C": -68.4}, "paths": [{"whole_spin": "doublet", "tries": 208, "path": "The lowest found. A lower one may exist.", "stages": [{"saddle_between": "the reactants' complex and the products' complex, by descents on the potential, whose saddle is like this one", "imaginary_mode_cm-1": "1586i", "enthalpy_over_the_free_reactants_at_298_K_kJ_mol": {"ωB97M-V": 37.2, "PW6B95-D3(BJ)": 25.3, "PBE0-D3(BJ)": 20.3, "r²SCAN-D4": 18.3, "range": "18.9 kJ/mol, 75% of their mean size", "signs": "agree"}, "of_which_zero_point_kJ_mol": -3.2, "entropy_at_298_K_J_mol_K": -137.5, "parting": ["C–H 1.27 Å, order 0.56"], "forming": ["C–H 1.43 Å, order 0.48"], "charge_on_the_first_reactants_atoms_e": 0.01, "spin_on_them": 0.45, "structure_Å": "Rh 0.00 0.00 0.00; C 3.04 -2.13 2.08; H 3.01 -1.06 2.35; H 4.09 -2.41 1.99; H 2.61 -2.69 2.93; C 2.28 -2.39 0.80; H 2.43 -3.41 0.41; H 2.87 -1.69 -0.09; C 0.84 -2.02 0.78; C 0.13 -1.28 1.81; H 0.56 -0.95 2.75; C -1.25 -1.21 1.46; H -2.05 -0.77 2.06; C -1.37 -1.74 0.15; H -2.29 -1.83 -0.43; C -0.08 -2.29 -0.25; H 0.13 -2.81 -1.18; C 1.18 1.39 0.39; O 1.91 2.23 0.65; C -0.62 0.90 -1.51; O -1.02 1.43 -2.44; C 3.55 -0.85 -1.03; H 2.75 -0.64 -1.75; H 4.38 -1.46 -1.41; H 3.86 0.01 -0.43"}], "lowest_complexes_found": [{"what": "the reactants' complex", "enthalpy_over_the_free_reactants_at_298_K_kJ_mol": {"ωB97M-V": -4.2, "PW6B95-D3(BJ)": -5.3, "PBE0-D3(BJ)": -5.3, "r²SCAN-D4": -3.9, "range": "1.4 kJ/mol, of values near zero", "signs": "agree"}, "entropy_at_298_K_J_mol_K": -103.0, "parting": ["C–H 1.10 Å, order 0.93"], "forming": ["C–H 2.89 Å, order 0.00"], "charge_on_the_first_reactants_atoms_e": 0.01, "spin_on_them": 0.02}]}], "rates": {"°C": [100, 200, 300, 400], "log10_rate_constant_cm3_per_molecule_and_s": {"ωB97M-V": [-18.1, -17.2, -16.5, -15.9], "PW6B95-D3(BJ)": [-16.5, -15.9, -15.4, -15.0], "PBE0-D3(BJ)": [-15.8, -15.3, -15.0, -14.6], "r²SCAN-D4": [-15.6, -15.1, -14.8, -14.5], "range": [2.5, 2.1, 1.7, 1.4]}, "ωB97M-V_log10_chance_per_collision": [-8.8, -8.0, -7.3, -6.8], "ωB97M-V_limited_at_300_°C_by": "a saddle", "ωB97M-V_tunnelling_factor_at_the_highest_saddle": [6.1, 2.9, 2.0, 1.7]}, "run_times": ["search over shapes, conformers and spins, with the learned potential OrbMol-v2, 4 runs (4 to 21 atoms): 9 to 160 s each on 4 vCPUs (AMD EPYC, Intel Xeon).", "ωB97X-D3(BJ) relaxations and vibrations, and single points in four functionals, in PySCF, 2 runs (20 to 21 atoms): 4,668 to 8,826 s each on 8 vCPUs (AMD EPYC).", "ωB97X-D3(BJ) relaxations and vibrations, and single points in four functionals, in PySCF, 2 runs (4 to 5 atoms): 15 to 17 s each on 4 vCPUs (AMD EPYC).", "search for a reaction's path, with the learned potential OrbMol-v2, 2 runs (25 atoms): 977 to 1,015 s each on 16 vCPUs (AMD EPYC).", "ωB97X-D3(BJ) saddle search and vibrations, and single points in four functionals, in PySCF (25 atoms): 3,430 s on 16 vCPUs (AMD EPYC).", "ωB97X-D3(BJ) relaxation of a complex, its vibrations, and single points in four functionals, in PySCF (25 atoms): 5,901 s on 16 vCPUs (AMD EPYC)."]}